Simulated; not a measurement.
{"subject": "Diffusion of C as an interstitial along the coincidence interface of RuAl(110) with Ti-terminated TiN(111)", "series": ["Interstitials diffusing along the coincidence interface of RuAl(110) with Ti-terminated TiN(111), in which the moving element changes", "Diffusion of C as an interstitial along interfaces of RuAl (CsCl type), in which the liner or cap changes"], "method": "Plane-wave PAW r²SCAN, at a cutoff of 510 eV, with no spin–orbit coupling, zero-point energy, tunnelling or entropy. The periodic cell has 303 sites and one defect, 8.9 Å from its images. Its size is fixed, as are the atoms at its second interface, 12.9 Å away through the RuAl and 9.5 Å on the other side. The perfect crystal's cell has 128 sites, and meshes that are about as dense. A learned potential proposed the defect's forms and the hops between them, some of several atoms at once, from 4.5 Å into the RuAl, where heights are negative, to 1.0 Å beyond the interface. The guest wasn't tried on the sites of the TiN or inside that, where it may lie lower. An optimiser of ours then relaxed on r²SCAN's forces the forms that might be lowest, and the forms and saddles of the lowest routes, aiming at 0.03 eV/Å, on 3 k-points and with a Gaussian smearing of 0.25 eV. Those runs had no spin. Hops in which atoms pass from site to site in a ring round the cell, or that take an antisite about half its width from the rest of the defect, were left out. Each relaxed hop was traced from end to end, in steps that move no atom by more than about 1 Å, so a short one may have no points but its ends and its top. No frequencies were calculated. Each energy is a single point on 17 k-points, with a search for lower electronic states, extrapolated from a smearing of 0.15 eV. There the program solves a few k-points and interpolates to the rest, and the search's trials take a coarser mesh. The other methods are such single points on r²SCAN's deciding structures, on 17 k-points, scaled to their own volume of RuAl: PBEsol (480 eV, lengths × 0.9975) and RPBE (480 eV, lengths × 1.0131). Lengths, charges and moments are r²SCAN's. A route is a chain of hops that carries C on without end, at least partly along the named direction, and its migration barrier is its highest point over that defect's lowest form. Each migration barrier counts from the lowest state in its own cell, so where the interface binds the mover it can have a higher one than the crystal and still carry more.", "known_errors": "In random cases without a gap, a second search, twice as hard and on another potential, changed the easiest direction's value by 0.03 eV on average (2% of the mean value), and by over 0.1 eV in 4 of 32, and the other direction's by 0.02 eV on average (1% of the mean value), and by over 0.1 eV in 3 of 32. In tests, mostly of metals' grain boundaries, a new search in a cell of about twice the area changed the easiest direction's value by 0.15 eV on average (8% of the mean value), and by over 0.1 eV in 7 of 12, and the other direction's by 0.13 eV on average (6% of the mean value), and by over 0.1 eV in 3 of 11. One ordered boundary or interface at 0 K isn't a real one, which is more disordered and has many routes.", "lab_check": "This sort missed its lab check, of activation energies along wires' interfaces. Differences between liners or caps were off by 0.39 eV, or 128% of their measured size. Real liners and caps are often amorphous, and ours are crystals.", "clean_interface": {"method": "r²SCAN", "surface_cells_of_wire_and_partner": [13, 21], "angle_between_their_shortest_lattice_vectors_deg": 11.3, "wire_strain_percent": 0, "partner_principal_strains_percent": [1.7, -1.2], "wire_thickness_A": 12.9, "partner_thickness_A": 9.5, "wire_atoms_in_a_full_layer": 26, "wire_atoms_added_at_the_interface": 0, "wires_outer_layers": [{"atoms": 26, "spacing_from_the_partners_first_layer_A": 2.29}], "pairs_across_the_interface": {"Al-N": {"shortest_A": 3.57}, "Al-Ti": {"shortest_A": 2.63, "within_3.37_A": {"pairs_per_nm2": 20.8, "mean_A": 2.97}}, "Ru-N": {"shortest_A": 3.34}, "Ru-Ti": {"shortest_A": 2.37, "within_3.67_A": {"pairs_per_nm2": 28.1, "mean_A": 2.94}}}, "work_of_separation_J_m2": 4.7, "work_of_parting_one_layer_within_the_wire_J_m2": 4.18, "found_by": "learned potentials' searches over translations and the number of the wire's formula units, with the lowest forms relaxed in r²SCAN. The orientation and termination were chosen, and the interface was kept sharp."}, "in_the_perfect_crystal": [{"defect": "C as an interstitial", "searched": {"PET-MAD": {"starts": 23, "forms": 2, "paths": 15}, "r²SCAN": {"forms": 2, "paths": 1}}, "forms": [{"form": "A", "C": {"neighbours_A": {"Al": [1.93, 1.93], "Ru": [2.02, 2.02, 2.02, 2.02]}, "next_atom_beyond_those_A": 3.36, "Voronoi_volume_A3": 7.9, "Bader_charge_e": -1.61}, "over_the_lowest_form_eV": {"r²SCAN": 0.0}}, {"form": "B", "C": {"neighbours_A": {"Ru": [1.78, 1.78], "Al": [2.2, 2.2, 2.2, 2.2]}, "next_atom_beyond_those_A": 3.33, "Voronoi_volume_A3": 8.6, "Bader_charge_e": -1.56}, "over_the_lowest_form_eV": {"r²SCAN": 1.31}}], "main_hops": [{"hop": 1, "between_forms": ["B", "A"], "atoms_that_move_A": [["C", 1.49]], "C_at_the_top": {"neighbours_A": {"Ru": [1.81, 1.81], "Al": [2.04, 2.04]}, "next_atom_beyond_those_A": 2.54, "Voronoi_volume_A3": 8.9, "Bader_charge_e": -1.43}, "top_over_its_two_ends_eV": {"r²SCAN": [0.4, 1.72]}, "top_over_the_lowest_form_eV": {"r²SCAN": 1.72}}], "lowest_route_in_any_direction": {"hops_in_a_repeat": 2, "repeat_A": 2.98, "highest_hop": 1, "migration_barrier_eV": {"r²SCAN": 1.72, "PBEsol": 1.73, "RPBE": 1.55}}}], "at_the_interface": [{"defect": "C as an interstitial", "searched": {"PET-MAD": {"starts": 224, "forms": 65, "paths": 290}, "r²SCAN": {"forms": 10, "paths": 9, "further_tops_looked_at": 2}}, "forms": [{"form": "A", "C": {"height_A": -0.03, "neighbours_A": {"Ru": [1.96, 2.05], "Al": [1.98], "Ti": [2.05, 2.07, 2.16]}, "next_atom_beyond_those_A": 2.9, "Voronoi_volume_A3": 8.6, "Bader_charge_e": -1.8}, "over_the_lowest_form_eV": {"r²SCAN": 0.0}}, {"form": "B", "C": {"height_A": -0.06, "neighbours_A": {"Ru": [1.93, 2.01], "Ti": [2.01, 2.15, 2.17], "Al": [2.06]}, "next_atom_beyond_those_A": 2.84, "Voronoi_volume_A3": 8.7, "Bader_charge_e": -1.73}, "over_the_lowest_form_eV": {"r²SCAN": 0.25}}, {"form": "C", "C": {"height_A": -0.14, "neighbours_A": {"Al": [2.01, 2.1], "Ti": [2.07, 2.12, 2.27], "Ru": [2.13, 2.36]}, "next_atom_beyond_those_A": 2.92, "Voronoi_volume_A3": 9.1, "Bader_charge_e": -2.07}, "over_the_lowest_form_eV": {"r²SCAN": 0.48}}, {"form": "D", "C": {"height_A": -0.09, "neighbours_A": {"Ru": [1.93, 1.98], "Ti": [2.04, 2.15, 2.22], "Al": [2.05], "N": [2.54]}, "next_atom_beyond_those_A": 3.1, "Voronoi_volume_A3": 8.7, "Bader_charge_e": -1.72}, "over_the_lowest_form_eV": {"r²SCAN": 0.88}}, {"form": "E", "C": {"height_A": -0.19, "neighbours_A": {"Al": [2.02, 2.08], "Ti": [2.03, 2.06], "Ru": [2.09]}, "next_atom_beyond_those_A": 2.49, "Voronoi_volume_A3": 9.4, "Bader_charge_e": -2.02}, "over_the_lowest_form_eV": {"r²SCAN": 1.47}}, {"form": "F", "C": {"height_A": -0.06, "neighbours_A": {"Al": [1.92, 2.25], "Ti": [1.98, 2.03, 2.25], "Ru": [2.04]}, "next_atom_beyond_those_A": 2.82, "Voronoi_volume_A3": 9.0}, "over_the_lowest_form_eV": {"r²SCAN": 1.73}}], "main_hops": [{"hop": 1, "between_forms": ["D", "F"], "atoms_that_move_A": [["C", 1.53]], "C_at_the_top": {"height_A": -0.05, "neighbours_A": {"Al": [1.9], "Ti": [1.99, 2.14, 2.19], "Ru": [1.99]}, "next_atom_beyond_those_A": 2.6, "Voronoi_volume_A3": 9.4}, "top_over_its_two_ends_eV": {"r²SCAN": [1.03, 0.18]}, "top_over_the_lowest_form_eV": {"r²SCAN": 1.91}}, {"hop": 2, "between_forms": ["D", "E"], "atoms_that_move_A": [["C", 2.5]], "C_at_the_top": {"height_A": -0.08, "neighbours_A": {"Ru": [1.87], "Ti": [1.94, 2.15, 2.36], "Al": [2.02]}, "next_atom_beyond_those_A": 2.71, "Voronoi_volume_A3": 10.0, "Bader_charge_e": -1.74}, "top_over_its_two_ends_eV": {"r²SCAN": [1.24, 0.66]}, "top_over_the_lowest_form_eV": {"r²SCAN": 2.13}}, {"hop": 3, "between_forms": ["B", "F"], "atoms_that_move_A": [["C", 2.74]], "C_at_the_top": {"height_A": -0.06, "neighbours_A": {"Al": [1.92, 2.47], "Ti": [1.96, 2.16, 2.27], "Ru": [1.97], "N": [2.52]}, "next_atom_beyond_those_A": 2.88, "Voronoi_volume_A3": 9.2, "Bader_charge_e": -1.93}, "top_over_its_two_ends_eV": {"r²SCAN": [1.88, 0.4]}, "top_over_the_lowest_form_eV": {"r²SCAN": 2.13}}, {"hop": 4, "between_forms": ["B", "C"], "atoms_that_move_A": [["C", 3.01]], "C_at_the_top": {"height_A": -0.09, "neighbours_A": {"Ru": [1.84], "Ti": [1.91, 2.25], "Al": [2.06]}, "next_atom_beyond_those_A": 2.49, "Voronoi_volume_A3": 9.8, "Bader_charge_e": -1.7}, "top_over_its_two_ends_eV": {"r²SCAN": [2.23, 2.0]}, "top_over_the_lowest_form_eV": {"r²SCAN": 2.47}}], "lowest_route_along_[001]": {"hops_in_a_repeat": 9, "repeat_A": {"[001]": 2.98, "[1-10]": 8.44}, "highest_hop": 4, "migration_barrier_eV": {"r²SCAN": 2.47, "PBEsol": 2.4, "RPBE": 2.24}}, "lowest_route_along_[1-10]": {"hops_in_a_repeat": 9, "repeat_A": {"[001]": 2.98, "[1-10]": 8.44}, "highest_hop": 4, "migration_barrier_eV": {"r²SCAN": 2.47, "PBEsol": 2.4, "RPBE": 2.24}}}], "result": {"in the perfect crystal": {"migration_barrier_eV": {"r²SCAN": 1.72, "PBEsol": 1.73, "RPBE": 1.55}}, "along [001]": {"migration_barrier_eV": {"r²SCAN": 2.47, "PBEsol": 2.4, "RPBE": 2.24}}, "along [1-10]": {"migration_barrier_eV": {"r²SCAN": 2.47, "PBEsol": 2.4, "RPBE": 2.24}}, "segregation_energy_eV_negative_if_bound": {"r²SCAN": -1.73, "PBEsol": -1.73, "RPBE": -1.64}, "easiest_top_over_the_lowest_state_in_the_perfect_crystal_eV": {"r²SCAN": 0.74, "PBEsol": 0.68, "RPBE": 0.6}, "easiest_direction_less_the_perfect_crystal_eV": {"r²SCAN": 0.76, "PBEsol": 0.68, "RPBE": 0.69}, "agreement": "The methods agree on the sign. In r²SCAN, PBEsol and RPBE the migration barrier is higher along the interface. They span 0.08 eV, or 11% of the largest.", "with_the_segregation_energy_counted": {"about": "That difference plus the segregation energy is the change in the activation energy of the flux that this defect carries, while it's dilute and in equilibrium with the perfect crystal. A strongly bound one soon fills its sites, and then gains less. Another defect may carry more.", "easiest_direction_less_the_perfect_crystal_eV": {"r²SCAN": -0.97, "PBEsol": -1.05, "RPBE": -0.95}, "agreement": "The methods agree on the sign. In r²SCAN, PBEsol and RPBE that flux has a lower activation energy along the interface. They span 0.10 eV, or 10% of the largest."}, "log10_rates": {"about": "The common logarithm of (kT/h) exp(−E/kT), per second, with that migration barrier as E. The prefactor is assumed, and entropies and correlation are left out, so it may be off by a few powers of ten. It's for a defect that is already there.", "at_100_C": {"easiest direction": {"r²SCAN": -20.5, "PBEsol": -19.5, "RPBE": -17.4, "spread": 3.1}, "perfect crystal": {"r²SCAN": -10.3, "PBEsol": -10.5, "RPBE": -8.0, "spread": 2.5}}, "at_400_C": {"easiest direction": {"r²SCAN": -5.3, "PBEsol": -4.8, "RPBE": -3.6, "spread": 1.7}, "perfect crystal": {"r²SCAN": 0.3, "PBEsol": 0.2, "RPBE": 1.5, "spread": 1.3}}}}, "structures": {"of": "C as an interstitial, at the interface, relaxed in r²SCAN", "cell_A": [[-2.9827, 8.4365, 0.0], [-17.8964, -4.2182, 0.0], [0.049, 0.2962, 22.4024]], "interface_at_z_A": 11.2, "symbols": "Ru Al Ru Al Ru Al Ru Al Ru Al Ru Al Ru Al Ru Al Ru Al Ru Al Ru Al Ru Al Ru Al N N N N N N N N N N N N N N N N N N N N N Ti Ti Ti Ti Ti Ti Ti Ti Ti Ti Ti Ti Ti Ti Ti Ti Ti Ti Ti Ti Ti Ru Al Ru Al Ru Al Ru Al Ru Al Ru Al Ru Al Ru Al Ru Al Ru Al Ru Al Ru Al Ru Al Ru Al Ru Al Ru Al Ru Al Ru Al Ru Al Ru Al Ru Al Ru Al Ru Al Ru Al Ru Al Ru Al Ru Al Ru Al Ru Al Ru Al Ru Al Ru Al Ru Al Ru Al Ru Al Ru Al Ru Al Ru Al Ru Al Ru Al Ru Al Ru Al Ru Al Ru Al Ru Al Ru Al Ru Al Ru Al Ru Al Ru Al Ru Al Ru Al Ru Al Ru Al Ru Al Ru Al Ru Al Ru Al Ru Al Ru Al Ru Al Ru Al Ru Al Ru Al Ru Al Ti Ti Ti Ti Ti Ti Ti Ti Ti Ti Ti Ti Ti Ti Ti Ti Ti Ti Ti Ti Ti N N N N N N N N N N N N N N N N N N N N N Ti Ti Ti Ti Ti Ti Ti Ti Ti Ti Ti Ti Ti Ti Ti Ti Ti Ti Ti Ti Ti N N N N N N N N N N N N N N N N N N N N N Ti Ti Ti Ti Ti Ti Ti Ti Ti Ti Ti Ti Ti Ti Ti Ti Ti Ti Ti Ti Ti C", "lowest_form_A": [[2.46, -3.58, 21.7], [4.03, -1.59, 21.94], [2.43, 0.59, 21.65], [6.95, -5.81, 21.9], [5.5, -3.69, 21.69], [7.13, -1.67, 21.92], [5.54, 0.42, 21.64], [10.02, -5.96, 21.93], [8.54, -3.8, 21.67], [10.15, -1.69, 21.92], [8.69, 0.41, 21.73], [10.09, 2.45, 22.09], [11.52, -3.85, 21.67], [13.08, -1.67, 21.99], [11.71, 0.44, 21.82], [12.99, 2.6, 22.22], [14.39, -3.86, 21.79], [15.88, -1.57, 22.02], [14.58, 0.6, 21.77], [15.89, 2.76, 22.1], [17.24, -3.67, 21.85], [18.79, -1.5, 21.97], [17.43, 0.62, 21.72], [0.96, -1.46, 21.97], [20.23, -3.58, 21.75], [3.88, -5.7, 21.92], [9.23, -0.11, 18.36], [12.22, -0.7, 18.42], [15.25, -1.31, 18.45], [4.32, -1.76, 18.39], [7.28, -2.34, 18.38], [10.26, -2.91, 18.4], [13.26, -3.51, 18.44], [16.29, -4.15, 18.46], [17.26, 0.86, 18.39], [2.36, -3.97, 18.36], [5.34, -4.56, 18.34], [8.31, -5.13, 18.35], [11.27, -5.74, 18.42], [11.25, 2.1, 18.47], [14.26, 1.48, 18.45], [18.28, -1.94, 18.45], [3.39, -6.77, 18.4], [6.34, -7.37, 18.36], [6.27, 0.48, 18.34], [16.31, 3.66, 18.43], [1.38, -1.17, 18.41], [7.88, 1.0, 19.54], [10.84, 0.4, 19.61], [13.87, -0.18, 19.61], [3.0, -0.6, 19.55], [5.92, -1.18, 19.51], [8.88, -1.78, 19.5], [11.91, -2.39, 19.59], [14.98, -3.02, 19.61], [15.96, 1.95, 19.55], [18.94, 1.32, 19.56], [4.02, -3.47, 19.6], [6.99, -4.0, 19.59], [9.95, -4.54, 19.56], [12.9, -5.14, 19.56], [12.93, 2.61, 19.59], [16.93, -0.79, 19.58], [20.0, -1.41, 19.52], [5.09, -6.22, 19.53], [7.98, -6.8, 19.52], [18.03, -3.61, 19.62], [17.98, 4.23, 19.57], [2.46, -1.85, 1.55], [3.97, 0.22, 1.48], [5.44, -6.09, 1.53], [6.98, -4.02, 1.49], [5.49, -1.9, 1.54], [7.0, 0.17, 1.5], [8.46, -6.14, 1.52], [9.98, -4.06, 1.51], [8.5, -1.94, 1.55], [10.0, 0.15, 1.6], [11.46, -6.17, 1.6], [12.93, -4.04, 1.6], [11.47, -1.93, 1.6], [12.98, 0.19, 1.66], [11.44, 2.28, 1.73], [15.86, -3.99, 1.67], [14.42, -1.9, 1.64], [15.91, 0.24, 1.62], [14.42, 2.36, 1.74], [18.83, -3.94, 1.62], [17.37, -1.85, 1.63], [18.85, 0.27, 1.54], [17.37, 2.39, 1.63], [3.93, -8.16, 1.53], [2.44, -6.05, 1.58], [3.95, -3.97, 1.5], [2.48, 0.24, 3.62], [6.97, -6.11, 3.64], [5.47, -4.0, 3.6], [6.98, -1.9, 3.65], [5.48, 0.21, 3.61], [9.95, -6.12, 3.68], [8.47, -4.01, 3.61], [9.96, -1.9, 3.7], [8.46, 0.2, 3.66], [9.93, 2.32, 3.78], [11.44, -4.01, 3.67], [12.93, -1.89, 3.76], [11.44, 0.21, 3.73], [12.93, 2.33, 3.83], [14.41, -4.0, 3.74], [15.9, -1.88, 3.78], [14.43, 0.23, 3.75], [15.92, 2.35, 3.8], [17.39, -3.98, 3.74], [18.87, -1.87, 3.74], [17.4, 0.24, 3.7], [0.99, -1.87, 3.7], [20.37, -3.97, 3.68], [3.97, -6.09, 3.67], [2.47, -3.98, 3.64], [3.98, -1.88, 3.64], [5.49, -6.11, 5.74], [6.97, -3.99, 5.67], [5.47, -1.88, 5.74], [6.96, 0.24, 5.74], [8.47, -6.09, 5.76], [9.96, -3.98, 5.73], [8.45, -1.86, 5.77], [9.93, 0.24, 5.8], [11.43, -6.08, 5.84], [12.92, -3.97, 5.83], [11.44, -1.86, 5.84], [12.92, 0.24, 5.85], [11.42, 2.35, 5.9], [15.91, -3.98, 5.86], [14.42, -1.87, 5.89], [15.92, 0.23, 5.85], [14.42, 2.34, 5.9], [18.9, -3.99, 5.82], [17.4, -1.88, 5.88], [18.9, 0.22, 5.78], [17.42, 2.33, 5.84], [1.01, 0.22, 5.75], [2.49, -6.12, 5.8], [3.97, -4.0, 5.7], [2.49, -1.89, 5.77], [4.0, 0.22, 5.71], [5.48, -4.01, 7.76], [6.91, -1.85, 7.84], [5.47, 0.25, 7.85], [9.95, -6.05, 7.91], [8.46, -3.94, 7.78], [9.89, -1.81, 7.91], [8.42, 0.28, 7.91], [9.92, 2.4, 8.0], [11.42, -3.92, 7.91], [12.9, -1.82, 8.01], [11.39, 0.28, 7.95], [12.92, 2.37, 8.02], [14.42, -3.95, 7.98], [15.92, -1.87, 8.02], [14.4, 0.25, 7.97], [15.93, 2.32, 7.98], [17.43, -4.0, 7.97], [18.93, -1.92, 7.97], [17.43, 0.22, 7.96], [1.03, -1.91, 7.89], [20.42, -4.03, 7.9], [4.03, -6.13, 7.86], [2.51, -4.03, 7.87], [4.0, -1.9, 7.82], [2.54, 0.21, 7.84], [7.01, -6.1, 7.82], [5.33, -1.97, 10.12], [6.85, 0.3, 9.92], [8.53, -5.94, 10.13], [9.86, -3.81, 9.82], [8.22, -1.8, 10.09], [9.79, 0.33, 9.99], [11.4, -5.95, 10.24], [12.9, -3.84, 9.99], [11.25, -1.76, 10.19], [12.81, 0.31, 9.99], [11.4, 2.43, 10.24], [15.98, -4.0, 10.01], [14.4, -1.78, 10.27], [15.91, 0.21, 9.98], [14.46, 2.32, 10.22], [19.03, -4.08, 9.97], [17.5, -1.96, 10.27], [18.96, 0.08, 9.96], [17.5, 2.22, 10.17], [1.15, 0.32, 9.84], [2.66, -6.17, 10.15], [4.08, -4.15, 9.79], [2.54, -2.02, 10.05], [4.05, 0.21, 9.87], [5.71, -6.11, 10.06], [6.96, -3.94, 9.69], [12.93, 2.61, 12.33], [15.89, 2.07, 12.33], [18.88, 1.47, 12.46], [8.01, 1.01, 12.32], [11.04, 0.4, 12.42], [14.0, -0.21, 12.4], [16.92, -0.8, 12.37], [19.82, -1.41, 12.36], [2.91, -0.59, 12.33], [6.03, -1.19, 12.3], [9.07, -1.78, 12.3], [12.04, -2.39, 12.37], [14.92, -3.03, 12.38], [17.83, -3.61, 12.39], [17.88, 4.21, 12.39], [3.95, -3.35, 12.35], [6.98, -3.99, 12.32], [9.99, -4.68, 12.36], [12.95, -5.28, 12.35], [4.88, -6.18, 12.3], [7.92, -6.81, 12.3], [12.64, 0.95, 13.53], [15.59, 0.37, 13.54], [18.53, -0.25, 13.55], [7.69, -0.68, 13.49], [10.68, -1.27, 13.55], [13.64, -1.86, 13.57], [16.56, -2.46, 13.55], [19.5, -3.06, 13.53], [2.66, -2.24, 13.53], [5.65, -2.86, 13.46], [8.66, -3.48, 13.44], [11.63, -4.09, 13.5], [14.6, -4.69, 13.56], [14.58, 3.16, 13.57], [17.55, 2.58, 13.58], [3.61, -5.05, 13.49], [6.61, -5.67, 13.45], [9.64, -6.3, 13.47], [9.65, 1.52, 13.51], [1.63, 0.56, 13.5], [4.65, -0.08, 13.45], [11.3, 2.07, 14.73], [14.26, 1.48, 14.73], [17.22, 0.89, 14.74], [6.31, 0.48, 14.67], [9.31, -0.13, 14.72], [12.3, -0.72, 14.76], [15.26, -1.33, 14.76], [18.23, -1.92, 14.74], [1.35, -1.11, 14.76], [4.34, -1.73, 14.68], [7.33, -2.36, 14.65], [10.31, -2.95, 14.69], [13.26, -3.55, 14.74], [16.24, -4.15, 14.77], [16.24, 3.7, 14.76], [2.32, -3.94, 14.72], [5.3, -4.54, 14.67], [8.3, -5.15, 14.67], [11.3, -5.77, 14.7], [3.3, -6.74, 14.7], [6.3, -7.35, 14.65], [10.95, 0.42, 15.98], [13.93, -0.18, 16.0], [16.91, -0.8, 15.99], [5.98, -1.21, 15.91], [8.96, -1.81, 15.93], [11.95, -2.4, 15.98], [14.93, -3.0, 16.01], [17.9, -3.6, 16.0], [18.91, 1.41, 15.97], [4.0, -3.41, 15.93], [6.98, -4.01, 15.91], [9.96, -4.61, 15.93], [12.94, -5.21, 15.98], [12.94, 2.63, 16.0], [15.92, 2.03, 15.99], [19.9, -1.4, 15.97], [5.0, -6.22, 15.92], [7.97, -6.82, 15.91], [7.97, 1.01, 15.93], [17.91, 4.23, 15.97], [3.01, -0.6, 15.94], [9.61, 1.56, 17.22], [12.58, 0.97, 17.26], [15.57, 0.34, 17.24], [4.65, -0.06, 17.15], [7.61, -0.66, 17.15], [10.6, -1.26, 17.19], [13.6, -1.86, 17.24], [16.61, -2.47, 17.27], [17.61, 2.54, 17.22], [2.68, -2.3, 17.2], [5.66, -2.87, 17.19], [8.62, -3.46, 17.18], [11.6, -4.06, 17.21], [14.6, -4.67, 17.24], [14.61, 3.16, 17.25], [18.57, -0.28, 17.22], [3.68, -5.09, 17.18], [6.67, -5.68, 17.15], [9.64, -6.28, 17.17], [19.59, -3.08, 17.23], [1.69, 0.54, 17.2], [19.08, 3.08, 11.17]], "top_of_the_easiest_route_A": [[2.46, -3.58, 21.7], [4.03, -1.59, 21.94], [2.43, 0.59, 21.65], [6.95, -5.81, 21.9], [5.5, -3.69, 21.69], [7.13, -1.67, 21.92], [5.54, 0.42, 21.64], [10.02, -5.96, 21.93], [8.54, -3.8, 21.67], [10.15, -1.69, 21.92], [8.69, 0.41, 21.73], [10.09, 2.45, 22.09], [11.52, -3.85, 21.67], [13.08, -1.67, 21.99], [11.71, 0.44, 21.82], [12.99, 2.6, 22.22], [14.39, -3.86, 21.79], [15.88, -1.57, 22.02], [14.58, 0.6, 21.77], [15.89, 2.76, 22.1], [17.24, -3.67, 21.85], [18.79, -1.5, 21.97], [17.43, 0.62, 21.72], [0.96, -1.46, 21.97], [20.23, -3.58, 21.75], [3.88, -5.7, 21.92], [9.23, -0.11, 18.36], [12.22, -0.7, 18.42], [15.25, -1.31, 18.45], [4.32, -1.76, 18.39], [7.28, -2.34, 18.38], [10.26, -2.91, 18.4], [13.26, -3.51, 18.44], [16.29, -4.15, 18.46], [17.26, 0.86, 18.39], [2.36, -3.97, 18.36], [5.34, -4.56, 18.34], [8.31, -5.13, 18.35], [11.27, -5.74, 18.42], [11.25, 2.1, 18.47], [14.26, 1.48, 18.45], [18.28, -1.94, 18.45], [3.39, -6.77, 18.4], [6.34, -7.37, 18.36], [6.27, 0.48, 18.34], [16.31, 3.66, 18.43], [1.38, -1.17, 18.41], [7.88, 1.0, 19.54], [10.84, 0.4, 19.61], [13.87, -0.18, 19.61], [3.0, -0.6, 19.55], [5.92, -1.18, 19.51], [8.88, -1.78, 19.5], [11.91, -2.39, 19.59], [14.98, -3.02, 19.61], [15.96, 1.95, 19.55], [18.94, 1.32, 19.56], [4.02, -3.47, 19.6], [6.99, -4.0, 19.59], [9.95, -4.54, 19.56], [12.9, -5.14, 19.56], [12.93, 2.61, 19.59], [16.93, -0.79, 19.58], [20.0, -1.41, 19.52], [5.09, -6.22, 19.53], [7.98, -6.8, 19.52], [18.03, -3.61, 19.62], [17.98, 4.23, 19.57], [2.44, -1.83, 1.55], [3.95, 0.24, 1.48], [5.42, -6.07, 1.53], [6.96, -4.01, 1.49], [5.47, -1.88, 1.53], [6.98, 0.18, 1.5], [8.44, -6.13, 1.52], [9.96, -4.04, 1.51], [8.48, -1.92, 1.56], [9.98, 0.17, 1.6], [11.44, -6.16, 1.6], [12.9, -4.03, 1.6], [11.45, -1.92, 1.6], [12.95, 0.2, 1.66], [11.42, 2.3, 1.73], [15.84, -3.98, 1.67], [14.4, -1.88, 1.64], [15.89, 0.26, 1.62], [14.4, 2.37, 1.73], [18.81, -3.93, 1.61], [17.35, -1.84, 1.62], [18.83, 0.29, 1.54], [17.35, 2.4, 1.62], [3.91, -8.15, 1.52], [2.42, -6.03, 1.58], [3.93, -3.95, 1.5], [2.44, 0.27, 3.61], [6.93, -6.07, 3.64], [5.43, -3.96, 3.6], [6.94, -1.87, 3.65], [5.44, 0.25, 3.61], [9.92, -6.09, 3.68], [8.43, -3.98, 3.62], [9.93, -1.87, 3.71], [8.42, 0.23, 3.67], [9.89, 2.34, 3.78], [11.4, -3.99, 3.68], [12.89, -1.87, 3.76], [11.41, 0.23, 3.74], [12.89, 2.36, 3.83], [14.37, -3.98, 3.74], [15.86, -1.86, 3.77], [14.38, 0.25, 3.75], [15.86, 2.37, 3.77], [17.35, -3.95, 3.74], [18.83, -1.84, 3.72], [17.36, 0.27, 3.69], [0.95, -1.84, 3.68], [20.33, -3.94, 3.67], [3.92, -6.06, 3.66], [2.43, -3.95, 3.63], [3.94, -1.85, 3.63], [5.42, -6.05, 5.74], [6.9, -3.94, 5.68], [5.41, -1.83, 5.73], [6.91, 0.28, 5.75], [8.41, -6.04, 5.76], [9.91, -3.94, 5.74], [8.39, -1.82, 5.78], [9.87, 0.28, 5.82], [11.38, -6.05, 5.84], [12.87, -3.95, 5.83], [11.38, -1.82, 5.85], [12.87, 0.27, 5.86], [11.37, 2.38, 5.9], [15.85, -3.96, 5.86], [14.36, -1.85, 5.89], [15.85, 0.25, 5.84], [14.37, 2.37, 5.89], [18.85, -3.95, 5.81], [17.34, -1.85, 5.86], [18.84, 0.26, 5.77], [17.33, 2.36, 5.79], [0.94, 0.27, 5.73], [2.44, -6.06, 5.79], [3.91, -3.95, 5.7], [2.44, -1.84, 5.74], [3.94, 0.28, 5.7], [5.38, -3.93, 7.78], [6.83, -1.78, 7.85], [5.39, 0.32, 7.86], [9.87, -6.0, 7.93], [8.37, -3.87, 7.79], [9.82, -1.76, 7.93], [8.34, 0.32, 7.93], [9.85, 2.43, 8.01], [11.35, -3.88, 7.92], [12.84, -1.8, 8.01], [11.33, 0.31, 7.96], [12.86, 2.39, 8.02], [14.35, -3.93, 7.98], [15.86, -1.86, 8.01], [14.35, 0.27, 7.97], [15.88, 2.35, 7.98], [17.37, -3.97, 7.95], [18.87, -1.87, 7.94], [17.35, 0.23, 7.92], [0.88, -1.87, 7.75], [20.35, -3.98, 7.89], [3.95, -6.07, 7.85], [2.43, -3.96, 7.87], [3.91, -1.82, 7.81], [2.44, 0.29, 7.81], [6.93, -6.02, 7.82], [5.19, -1.83, 10.12], [6.74, 0.37, 9.95], [8.41, -5.86, 10.13], [9.76, -3.76, 9.84], [8.12, -1.74, 10.13], [9.74, 0.36, 10.0], [11.33, -5.92, 10.26], [12.84, -3.82, 9.99], [11.19, -1.75, 10.2], [12.76, 0.32, 9.99], [11.34, 2.45, 10.24], [15.92, -3.98, 10.0], [14.35, -1.76, 10.28], [15.87, 0.25, 9.97], [14.39, 2.34, 10.22], [18.97, -4.07, 9.96], [17.44, -1.94, 10.24], [18.86, 0.14, 9.92], [17.42, 2.29, 10.16], [1.03, 0.35, 9.89], [2.54, -6.16, 10.12], [3.96, -4.1, 9.83], [2.24, -1.76, 9.82], [3.93, 0.33, 9.86], [5.59, -6.01, 10.04], [6.83, -3.84, 9.72], [12.94, 2.62, 12.32], [15.92, 2.08, 12.31], [18.96, 1.47, 12.39], [8.04, 0.98, 12.32], [11.04, 0.4, 12.42], [14.01, -0.2, 12.39], [16.94, -0.78, 12.35], [19.87, -1.39, 12.35], [3.06, -0.72, 12.32], [6.09, -1.24, 12.32], [9.09, -1.79, 12.3], [12.04, -2.38, 12.38], [14.93, -3.02, 12.39], [17.83, -3.6, 12.38], [17.86, 4.22, 12.39], [4.07, -3.45, 12.52], [7.05, -4.04, 12.34], [10.03, -4.7, 12.35], [12.97, -5.28, 12.35], [4.94, -6.26, 12.31], [7.98, -6.86, 12.28], [12.65, 0.96, 13.53], [15.61, 0.38, 13.52], [18.57, -0.22, 13.52], [7.72, -0.69, 13.51], [10.7, -1.27, 13.55], [13.66, -1.86, 13.57], [16.58, -2.45, 13.54], [19.53, -3.07, 13.5], [2.71, -2.28, 13.63], [5.75, -2.88, 13.52], [8.7, -3.49, 13.45], [11.65, -4.08, 13.5], [14.6, -4.68, 13.56], [14.59, 3.17, 13.56], [17.58, 2.57, 13.54], [3.64, -5.12, 13.53], [6.66, -5.72, 13.45], [9.66, -6.33, 13.47], [9.67, 1.52, 13.51], [1.69, 0.49, 13.45], [4.7, -0.12, 13.47], [11.31, 2.08, 14.73], [14.28, 1.49, 14.72], [17.25, 0.9, 14.72], [6.33, 0.46, 14.68], [9.33, -0.13, 14.73], [12.32, -0.72, 14.76], [15.28, -1.33, 14.75], [18.25, -1.93, 14.72], [1.37, -1.13, 14.72], [4.38, -1.75, 14.72], [7.38, -2.37, 14.67], [10.33, -2.95, 14.69], [13.28, -3.54, 14.74], [16.25, -4.14, 14.77], [16.26, 3.7, 14.74], [2.33, -3.95, 14.75], [5.36, -4.58, 14.71], [8.33, -5.17, 14.67], [11.32, -5.77, 14.7], [3.34, -6.78, 14.69], [6.32, -7.39, 14.64], [10.96, 0.42, 15.98], [13.94, -0.18, 16.0], [16.92, -0.8, 15.98], [6.01, -1.21, 15.93], [8.99, -1.81, 15.94], [11.96, -2.4, 15.98], [14.94, -3.0, 16.0], [17.92, -3.6, 15.99], [18.92, 1.4, 15.97], [4.02, -3.44, 15.95], [7.0, -4.03, 15.92], [9.97, -4.62, 15.94], [12.95, -5.21, 15.98], [12.95, 2.63, 16.0], [15.93, 2.02, 15.98], [19.91, -1.42, 15.96], [5.01, -6.25, 15.93], [7.99, -6.84, 15.91], [7.98, 1.01, 15.94], [17.93, 4.21, 15.96], [3.02, -0.61, 15.94], [9.62, 1.56, 17.22], [12.59, 0.98, 17.26], [15.58, 0.34, 17.23], [4.66, -0.06, 17.17], [7.62, -0.66, 17.15], [10.61, -1.26, 17.19], [13.61, -1.86, 17.24], [16.61, -2.47, 17.27], [17.61, 2.53, 17.22], [2.69, -2.3, 17.21], [5.66, -2.88, 17.2], [8.63, -3.46, 17.19], [11.6, -4.06, 17.22], [14.6, -4.67, 17.24], [14.62, 3.16, 17.24], [18.56, -0.28, 17.22], [3.68, -5.1, 17.18], [6.68, -5.7, 17.15], [9.65, -6.28, 17.17], [19.59, -3.08, 17.23], [1.69, 0.53, 17.2], [2.9, -2.89, 11.11]]}, "run_times": ["search for forms and paths on the learned potential PET-MAD (304 atoms): 4,583 s on 16 vCPUs (Intel Xeon).", "r²SCAN relaxations of forms, paths and saddles in the DFT code, 19 runs (304 atoms): 612 to 3,894 s each on 16 vCPUs (AMD EPYC, Intel Xeon).", "search for forms and paths on the learned potential PET-MAD, 7 runs (129 to 304 atoms): 3 to 668 s each on 8 vCPUs (AMD EPYC, Intel Xeon).", "r²SCAN single point, with a search for lower electronic states, in the DFT code, 13 runs (129 to 304 atoms): 34 to 110 s each on one H100.", "PBEsol stresses of the perfect crystal, for its lattice, in the DFT code (2 atoms): 5 s on 16 vCPUs (AMD EPYC).", "PBEsol single point, with a search for lower electronic states, in the DFT code, 4 runs (129 to 304 atoms): 21 to 51 s each on one H100.", "RPBE stresses of the perfect crystal, for its lattice, in the DFT code (2 atoms): 5 s on 16 vCPUs (AMD EPYC).", "RPBE single point, with a search for lower electronic states, in the DFT code, 4 runs (129 to 304 atoms): 23 to 52 s each on one H100.", "r²SCAN single point, with a search for lower electronic states, in the DFT code (303 atoms): 91 s on one H200.", "PBEsol single point, with a search for lower electronic states, in the DFT code, 2 runs (128 to 303 atoms): 22 to 64 s each on one H200.", "RPBE single point, with a search for lower electronic states, in the DFT code, 2 runs (128 to 303 atoms): 21 to 47 s each on one H200.", "r²SCAN relaxations of forms, paths and saddles in the DFT code, 3 runs (129 atoms): 240 to 281 s each on 8 vCPUs (AMD EPYC, Intel Xeon).", "r²SCAN single point, with a search for lower electronic states, in the DFT code (128 atoms): 307 s on 16 vCPUs (AMD EPYC)."]}